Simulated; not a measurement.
{"material": "I4/mcm Nb₅Si₃(110) on Cmce FeSi₂(201)", "family": "metals on semiconductors and insulators", "design": {"substrate": "FeSi2", "film": "Nb5Si3", "fit": 1}, "method": "One abrupt interface between two stoichiometric slabs in vacuum, at 0 K, with the film strained to the substrate. Indices are on the axes of each space group's standard setting. Each crystal was relaxed beforehand in r²SCAN+rVV10 in VASP. The learned potential PET-MAD ranked its faces and endings, and with D3 chose the arrangement, and but for magnetic metals and some other magnets set the film's thinning and inner displacements and each slab's far face, which DFT holds as they are. r²SCAN+rVV10 in our DFT code (PAW, 480 eV, dipole correction) relaxed up to 6 Å on each side of the interface, and the same atoms of each slab alone, for up to three pairs of endings. The values are those of the pair with the highest work of separation less the cost of its two cuts, which is the potential's less what the bare slabs gain in DFT. Band edges are those of the unstrained bulk crystals in HSE06, plus any spin–orbit shift from r²SCAN in VASP, lined up by the atoms' potentials in each slab's middle, and followed to the interface along any field there.", "check_against_measurements": {"summary": "The barriers were compared with published measurements on 249 pairs, whatever face was measured and with a pair's two barriers related by its measured gap, and were 0.45 eV off for electrons and 0.53 for holes (root mean square), with the largest misses on wide gaps. Their differences between two substrates under one metal beat predicting none, though for electrons only narrowly without the gaps of over 5 eV, but those between two metals on one substrate didn't: they were 0.44 eV off against 0.38, though 70% of those measured at 0.2 eV or more had the right sign. The works were compared with those of 62 pairs, mostly from liquid drops on ceramics or glass and then raised by 28% (the median by which the solid metals' calculated surface energies exceed their liquids' measured surface tensions), and were 0.76 J/m² too high on average, most of all on nitrides, SiC and diamond, and their differences were worse than predicting none (1.04 against 0.54 J/m²). The dipole is unchecked. Where two metals' barriers were calculated to differ by 0.65 eV or more, the measured difference was typically a third of that, so a ranking of metals is the calculation's, and may not hold in real contacts. The 25 electron barriers that were calculated at 0.6 eV or less, with 1.5 eV or more for holes, were 0.5 eV too low on average. About a fifth of the library was added after this comparison: most of its magnets, ordered alloys and semimetals, every crystal of over 24 atoms, and those with Pr, Nd or a noble gas. Eleven electron barriers with those metals, seven of them Cr's, were then 0.77 eV off, or 0.43 without Cr on BN, which was 2.2 eV too low. Three more were stopped unfinished.", "properties": {"electron barrier": {"bar": "missed, with an error in a change of substrate of 0.63 eV, against a bar of 0.40 and 1.31 for predicting no change", "least_change_taken_as_resolved": "0.65 eV"}, "hole barrier": {"bar": "missed, with an error in a change of substrate of 0.80 eV, against a bar of 0.40 and 1.71 for predicting no change", "least_change_taken_as_resolved": "0.8 eV"}}, "failed": {"a barrier's change between two metals on one substrate": "an error of 0.44 eV, against a bar of 0.40 and 0.38 for predicting no change", "work of separation": "an error in a change of 1.04 J/m², against a bar of 0.45 and 0.54 for predicting no change"}}, "known_limit": "Against measurements of liquid metals on crystals with a gap, this method's works of separation did worse than predicting no change. They are those of ideal, clean faces, and can be many times the measured ones, above all on diamond, SiC and nitrides.", "warnings": ["Nothing tests how far the two crystals would react in time, or whether this interface could be grown. Other faces, endings or oxygen contents can give very different values."], "caution": "Some of these results are doubtful; see the notes after them.", "substrate": {"formula": "FeSi2", "space_group": "Cmce", "lattice_lengths_A": [9.8, 7.695, 7.743], "face": "(201)", "cells_in_the_ending": 1, "outer_planes_before_relaxing": "Si, FeSi at 0.4 Å, FeSi₂ at 1.1 Å, FeSi₂ at 1.4 Å (the cut goes through a plane of FeSi₂, and leaves it partly filled, with Si)", "on_the_relaxed_bare_face": "each element's outermost atom lies at a depth of 0.0 Å for Si and 0.3 Å for Fe", "hse06_gap_eV": 1.62, "r2scan_rvv10_gap_without_spin_orbit_coupling_eV": 0.97, "spin_orbit_coupling_included": false, "bare_ionisation_energy_eV": 5.06, "bare_electron_affinity_eV": 3.44}, "film": {"formula": "Nb5Si3", "space_group": "I4/mcm", "lattice_lengths_A": [10.031, 10.031, 5.051], "face": "(110)", "cells_in_the_ending": 1, "outer_planes_before_relaxing": "Nb₂, Nb₂Si at 1.0 Å, Si₂ at 2.1 Å", "on_the_relaxed_bare_face": "each element's outermost atom lies at a depth of 0.0 Å for Nb and 0.6 Å for Si", "note": "The lattice lengths are the unstrained crystal's, and the bare levels the strained film's.", "bare_work_function_eV": 4.07}, "fit": "2 cells of Nb₅Si₃(110) on 1 of FeSi₂(201), with [1-11] along [010], in 70.5 Å² and 196 atoms; the film is strained by +2.8% and −4.3% in the plane and +0.6% along its normal", "values": {"electron_barrier_eV": 1.22, "hole_barrier_eV": 0.41, "work_of_separation_J_per_m2": 4.46, "shortest_distance_across_A": 2.22, "interface_dipole_eV": -0.58}, "standard_errors": {}, "definitions": {"electron_barrier_eV": "The substrate's conduction edge less the Fermi level.", "hole_barrier_eV": "The Fermi level less the substrate's valence edge.", "work_of_separation_J_per_m2": "The energy to part the interface into two relaxed slabs, with the film still strained.", "shortest_distance_across_A": "The shortest distance between an atom of the substrate and one of the film.", "interface_dipole_eV": "How far joining raises the film's levels against the substrate's, from where a common vacuum level puts them."}, "search": ["the learned potential PET-MAD, with D3's dispersion, relaxed 126 placings of 9 pairs of endings, and has a work of separation of 4.78 J/m² for this one", "FeSi₂ ends, before relaxing and in one cell of its face, in Si, FeSi at 0.4 Å, FeSi₂ at 1.1 Å, FeSi₂ at 1.4 Å (the cut goes through a plane of FeSi₂, and leaves it partly filled, with Si)", "Nb₅Si₃ ends, before relaxing and in one cell of its face, in Nb₂, Nb₂Si at 1.0 Å, Si₂ at 2.1 Å"], "other_endings": ["in the same DFT with FeSi₂ ending in Si₂, Fe at 0.4 Å, FeSi₂ at 0.9 Å, FeSi₂ at 1.4 Å (the cut goes through a plane of FeSi₄, and leaves it partly filled, with Si₂), which ranks 0.27 J/m² behind: electron barrier 0.93 eV, hole barrier 0.69 eV, dipole −0.40 eV and work of separation 4.14 J/m², with a bare ionisation energy of 5.16 eV for FeSi₂ and Si–Si nearest across (its joined cell's furthest atom, of Si, moved 0.42 Å; less sure, for a field in a slab and states deep in a bare slab's gap)", "in the same DFT with FeSi₂ ending in Si₂, Fe at 0.4 Å, FeSi₂ at 0.9 Å, FeSi₂ at 1.4 Å (the cut goes through a plane of FeSi₄, and leaves it partly filled, with Si₂), which ranks 0.46 J/m² behind: electron barrier 1.13 eV, hole barrier 0.50 eV, dipole −0.47 eV and work of separation 3.93 J/m², with a bare ionisation energy of 5.04 eV for FeSi₂ and Si–Fe nearest across (its joined cell's furthest atom, of Si, moved 0.31 Å; less sure, for states deep in a bare slab's gap)"], "bonding": "shortest distance across 2.22 Å (Si–Fe, the film's atom first); contacts within 1.17 times their covalent radii and 0.7 Å of both atoms' shortest: Si–Fe 2.8 per nm² at 2.22–2.73 Å, Nb–Fe 8.5 per nm² at 2.36–3.04 Å, Nb–Si 31.2 per nm² at 2.44–3.06 Å", "structure": {"cell_A": [[7.695, 0.0, 0.0], [3.847, 9.163, 0.0], [0.0, 0.0, 50.4]], "symbols": "Si Si Fe Fe Si Si Si Si Fe Fe Si Si Si Si Fe Fe Si Si Si Si Fe Fe Si Si Si Si Fe Fe Si Si Si Si Fe Fe Si Si Si Si Fe Fe Si Si Si Si Fe Fe Si Si Si Si Fe Fe Si Si Si Si Fe Fe Si Si Si Si Fe Fe Si Si Si Si Fe Fe Si Si Si Si Fe Fe Si Si Si Si Fe Fe Si Si Si Si Fe Fe Si Si Si Si Fe Fe Si Si Si Si Fe Fe Si Si Si Si Fe Fe Si Si Si Si Fe Fe Si Si Si Si Fe Fe Si Si Si Si Fe Fe Si Si Si Si Fe Fe Si Si Nb Nb Si Si Nb Nb Si Nb Nb Si Si Nb Nb Si Nb Nb Nb Nb Si Si Nb Nb Si Nb Nb Si Si Nb Nb Si Nb Nb Nb Nb Si Si Nb Nb Si Nb Nb Si Si Nb Nb Si Nb Nb Nb Nb Si Si Nb Nb Si Nb Nb Si Si Nb Nb Si Nb Nb", "substrate_atoms": 132, "positions_from_the_learned_potential_A": [[5.84, 5.83, 7.2], [9.46, 6.24, 7.38], [9.27, 8.52, 7.49], [3.8, 5.43, 7.97], [8.04, 2.84, 8.14], [7.45, 7.4, 8.02], [4.18, 3.13, 8.2], [3.59, 7.71, 8.23], [7.62, 5.09, 8.45], [2.32, 1.95, 8.99], [2.07, 4.3, 8.93], [5.54, 8.93, 9.01], [5.54, 4.9, 9.4], [5.99, 0.32, 9.39], [6.16, 2.69, 9.44], [7.67, 8.69, 9.93], [3.48, 6.1, 10.12], [8.01, 1.5, 10.16], [7.33, 6.39, 10.3], [4.19, 1.79, 10.29], [3.84, 8.33, 10.55], [9.17, 5.18, 11.03], [9.42, 7.57, 11.03], [2.1, 2.96, 11.07], [5.95, 8.2, 11.42], [5.59, 3.56, 11.49], [5.33, 5.96, 11.52], [7.7, 2.8, 12.04], [4.19, 0.2, 12.17], [3.5, 4.76, 12.21], [0.35, 0.5, 12.39], [7.34, 5.06, 12.4], [3.84, 2.45, 12.56], [10.06, 8.44, 13.06], [5.95, 1.66, 13.08], [9.44, 6.21, 13.14], [1.74, 2.31, 13.49], [5.95, 6.86, 13.55], [2.36, 0.09, 13.57], [3.85, 6.07, 14.07], [7.35, 3.47, 14.24], [8.04, 8.03, 14.27], [3.5, 3.77, 14.43], [4.19, 8.33, 14.46], [7.69, 5.72, 14.63], [5.33, 2.54, 15.13], [5.59, 4.94, 15.15], [5.95, 0.32, 15.21], [9.8, 5.59, 15.56], [1.74, 0.97, 15.62], [1.49, 3.36, 15.64], [3.85, 0.18, 16.14], [4.19, 6.74, 16.31], [7.35, 2.14, 16.34], [8.04, 7.04, 16.5], [3.5, 2.44, 16.53], [3.85, 9.0, 16.7], [6.21, 5.82, 17.2], [5.95, 8.21, 17.22], [5.59, 3.59, 17.28], [9.44, 8.86, 17.63], [2.1, 4.24, 17.69], [10.06, 6.63, 17.71], [7.69, 3.45, 18.22], [3.5, 0.85, 18.38], [4.19, 5.41, 18.41], [7.35, 1.15, 18.57], [8.04, 5.71, 18.6], [3.85, 3.1, 18.77], [5.33, 9.09, 19.27], [1.74, 2.32, 19.29], [5.95, 6.86, 19.35], [5.95, 2.97, 19.7], [9.44, 7.51, 19.76], [5.33, 0.74, 19.78], [3.85, 6.72, 20.29], [8.04, 4.12, 20.45], [7.35, 8.68, 20.48], [4.19, 4.42, 20.64], [11.2, 8.98, 20.67], [7.69, 6.38, 20.84], [2.36, 3.2, 21.34], [9.8, 5.59, 21.36], [1.74, 0.97, 21.42], [5.59, 6.24, 21.77], [5.95, 1.62, 21.83], [6.21, 4.01, 21.85], [3.85, 0.83, 22.36], [3.5, 7.39, 22.52], [8.04, 2.79, 22.55], [7.35, 7.69, 22.71], [4.19, 3.09, 22.74], [7.69, 0.48, 22.91], [9.18, 6.47, 23.41], [9.44, 8.86, 23.43], [2.1, 4.24, 23.49], [2.1, 0.35, 23.85], [5.59, 4.89, 23.9], [5.33, 7.28, 23.93], [7.68, 4.11, 24.39], [4.21, 1.49, 24.57], [3.5, 6.04, 24.6], [8.04, 1.82, 24.74], [7.35, 6.37, 24.82], [3.84, 3.75, 24.97], [6.22, 0.58, 25.46], [5.94, 2.94, 25.48], [9.44, 7.53, 25.54], [1.69, 3.65, 25.86], [5.99, 8.15, 25.97], [2.41, 1.41, 25.95], [3.86, 7.4, 26.38], [7.24, 4.75, 26.63], [4.24, 0.2, 26.72], [3.46, 5.06, 26.86], [0.39, 0.53, 26.78], [7.74, 7.04, 27.12], [5.28, 3.88, 27.44], [5.59, 6.19, 27.69], [6.02, 1.63, 27.63], [9.88, 6.87, 27.95], [1.86, 2.41, 27.92], [9.0, 4.65, 27.95], [3.94, 1.6, 28.57], [4.32, 8.09, 28.48], [7.07, 3.61, 28.93], [8.3, 8.44, 29.06], [2.83, 5.08, 29.42], [7.84, 1.12, 28.98], [6.23, 7.43, 29.51], [2.28, 0.46, 29.43], [4.66, 3.5, 29.62], [3.15, 0.91, 43.16], [4.19, 3.15, 43.17], [6.81, 3.56, 43.2], [2.46, 5.07, 43.2], [6.07, 1.22, 41.92], [1.27, 2.84, 41.92], [3.67, 2.03, 40.9], [3.26, 4.72, 40.69], [6.01, 3.91, 40.69], [8.48, 4.32, 39.76], [7.52, 2.03, 39.78], [5.08, 1.6, 38.72], [2.27, 2.46, 38.72], [4.63, 4.32, 38.52], [2.22, 5.14, 37.64], [7.05, 3.5, 37.64], [4.13, 3.19, 36.18], [3.22, 0.87, 36.18], [5.88, 1.23, 36.18], [1.47, 2.82, 36.18], [7.08, 3.49, 34.7], [2.23, 5.13, 34.73], [4.7, 4.33, 33.9], [2.28, 2.42, 33.62], [5.04, 1.64, 33.59], [7.55, 2.01, 32.56], [8.53, 4.33, 32.6], [6.15, 3.93, 31.69], [3.34, 4.66, 31.77], [3.58, 1.86, 31.27], [1.38, 2.89, 30.44], [6.03, 1.25, 30.5], [5.08, 5.49, 43.16], [6.11, 7.73, 43.17], [8.73, 8.14, 43.2], [0.53, 0.49, 43.2], [8.0, 5.8, 41.92], [3.19, 7.42, 41.92], [5.59, 6.61, 40.9], [1.34, 0.14, 40.69], [7.93, 8.49, 40.69], [10.41, 8.9, 39.76], [9.44, 6.61, 39.78], [7.0, 6.18, 38.72], [4.19, 7.04, 38.72], [6.56, 8.9, 38.52], [0.3, 0.56, 37.64], [8.97, 8.08, 37.64], [6.05, 7.77, 36.18], [5.14, 5.46, 36.18], [7.8, 5.81, 36.18], [3.39, 7.41, 36.18], [8.97, 8.08, 34.73], [0.28, 0.56, 34.72], [6.54, 8.9, 33.88], [4.17, 7.04, 33.63], [7.01, 6.2, 33.61], [9.43, 6.59, 32.59], [10.34, 8.92, 32.64], [7.88, 8.44, 31.71], [1.24, 0.03, 31.71], [5.51, 6.47, 31.37], [10.69, 7.48, 30.5], [8.04, 5.84, 30.35]], "relaxed_positions_A": [[5.84, 5.83, 7.2], [9.46, 6.24, 7.38], [9.27, 8.52, 7.49], [3.8, 5.43, 7.97], [8.04, 2.84, 8.14], [7.45, 7.4, 8.02], [4.18, 3.13, 8.2], [3.59, 7.71, 8.23], [7.62, 5.09, 8.45], [2.32, 1.95, 8.99], [2.07, 4.3, 8.93], [5.54, 8.93, 9.01], [5.54, 4.9, 9.4], [5.99, 0.32, 9.39], [6.16, 2.69, 9.44], [7.67, 8.69, 9.93], [3.48, 6.1, 10.12], [8.01, 1.5, 10.16], [7.33, 6.39, 10.3], [4.19, 1.79, 10.29], [3.84, 8.33, 10.55], [9.17, 5.18, 11.03], [9.42, 7.57, 11.03], [2.1, 2.96, 11.07], [5.95, 8.2, 11.42], [5.59, 3.56, 11.49], [5.33, 5.96, 11.52], [7.7, 2.8, 12.04], [4.19, 0.2, 12.17], [3.5, 4.76, 12.21], [0.35, 0.5, 12.39], [7.34, 5.06, 12.4], [3.84, 2.45, 12.56], [10.06, 8.44, 13.06], [5.95, 1.66, 13.08], [9.44, 6.21, 13.14], [1.74, 2.31, 13.49], [5.95, 6.86, 13.55], [2.36, 0.09, 13.57], [3.85, 6.07, 14.07], [7.35, 3.47, 14.24], [8.04, 8.03, 14.27], [3.5, 3.77, 14.43], [4.19, 8.33, 14.46], [7.69, 5.72, 14.63], [5.33, 2.54, 15.13], [5.59, 4.94, 15.15], [5.95, 0.32, 15.21], [9.8, 5.59, 15.56], [1.74, 0.97, 15.62], [1.49, 3.36, 15.64], [3.85, 0.18, 16.14], [4.19, 6.74, 16.31], [7.35, 2.14, 16.34], [8.04, 7.04, 16.5], [3.5, 2.44, 16.53], [3.85, 9.0, 16.7], [6.21, 5.82, 17.2], [5.95, 8.21, 17.22], [5.59, 3.59, 17.28], [9.44, 8.86, 17.63], [2.1, 4.24, 17.69], [10.06, 6.63, 17.71], [7.69, 3.45, 18.22], [3.5, 0.85, 18.38], [4.19, 5.41, 18.41], [7.35, 1.15, 18.57], [8.04, 5.71, 18.6], [3.85, 3.1, 18.77], [5.33, 9.09, 19.27], [1.74, 2.32, 19.29], [5.95, 6.86, 19.35], [5.95, 2.97, 19.7], [9.44, 7.51, 19.76], [5.33, 0.74, 19.78], [3.85, 6.72, 20.29], [8.04, 4.12, 20.45], [7.35, 8.68, 20.48], [4.19, 4.42, 20.64], [11.2, 8.98, 20.67], [7.69, 6.38, 20.84], [2.36, 3.2, 21.34], [9.8, 5.59, 21.36], [1.74, 0.97, 21.42], [5.59, 6.24, 21.77], [5.95, 1.62, 21.83], [6.21, 4.01, 21.85], [3.85, 0.83, 22.36], [3.5, 7.39, 22.52], [8.04, 2.79, 22.55], [7.35, 7.69, 22.71], [4.19, 3.09, 22.74], [7.69, 0.48, 22.91], [9.18, 6.47, 23.41], [9.44, 8.86, 23.43], [2.1, 4.24, 23.49], [2.1, 0.35, 23.85], [5.59, 4.89, 23.9], [5.33, 7.28, 23.93], [7.68, 4.11, 24.41], [4.2, 1.48, 24.59], [3.51, 6.05, 24.62], [8.04, 1.82, 24.76], [7.36, 6.37, 24.83], [3.83, 3.75, 24.98], [6.22, 0.58, 25.48], [5.94, 2.95, 25.49], [9.44, 7.52, 25.56], [1.7, 3.65, 25.89], [5.99, 8.14, 25.99], [2.4, 1.41, 25.98], [3.86, 7.39, 26.42], [7.28, 4.74, 26.65], [4.22, 0.19, 26.76], [3.5, 5.04, 26.89], [0.4, 0.53, 26.82], [7.74, 7.04, 27.17], [5.32, 3.85, 27.48], [5.59, 6.19, 27.68], [6.03, 1.62, 27.64], [9.88, 6.84, 27.96], [1.9, 2.42, 27.97], [9.0, 4.64, 28.02], [3.98, 1.58, 28.65], [4.29, 8.07, 28.52], [7.07, 3.58, 28.95], [8.28, 8.39, 29.1], [2.8, 5.1, 29.5], [7.85, 1.11, 29.06], [6.2, 7.41, 29.55], [2.32, 0.45, 29.51], [4.64, 3.54, 29.63], [3.13, 0.89, 43.26], [4.16, 3.13, 43.26], [6.78, 3.55, 43.3], [2.43, 5.06, 43.29], [6.05, 1.2, 42.01], [1.24, 2.83, 42.01], [3.65, 2.01, 41.0], [3.24, 4.71, 40.78], [5.98, 3.9, 40.78], [8.46, 4.31, 39.85], [7.5, 2.02, 39.88], [5.06, 1.59, 38.81], [2.24, 2.45, 38.81], [4.61, 4.31, 38.62], [2.2, 5.13, 37.73], [7.02, 3.48, 37.73], [4.1, 3.17, 36.27], [3.19, 0.86, 36.27], [5.85, 1.22, 36.27], [1.44, 2.81, 36.27], [7.07, 3.47, 34.76], [2.19, 5.13, 34.81], [4.68, 4.32, 33.96], [2.26, 2.44, 33.7], [5.02, 1.62, 33.65], [7.53, 1.99, 32.62], [8.51, 4.31, 32.66], [6.12, 3.9, 31.75], [3.33, 4.63, 31.83], [3.57, 1.86, 31.33], [1.35, 2.88, 30.49], [5.99, 1.25, 30.51], [5.05, 5.47, 43.26], [6.09, 7.72, 43.26], [8.7, 8.13, 43.3], [0.51, 0.48, 43.29], [7.97, 5.79, 42.01], [3.17, 7.41, 42.01], [5.57, 6.6, 41.0], [1.32, 0.13, 40.78], [7.91, 8.48, 40.78], [10.38, 8.89, 39.85], [9.42, 6.6, 39.88], [6.98, 6.17, 38.81], [4.17, 7.03, 38.81], [6.53, 8.89, 38.62], [0.27, 0.55, 37.73], [8.95, 8.06, 37.73], [6.03, 7.75, 36.27], [5.12, 5.44, 36.27], [7.78, 5.8, 36.27], [3.37, 7.39, 36.27], [8.96, 8.05, 34.79], [0.25, 0.56, 34.79], [6.53, 8.91, 33.95], [4.14, 7.04, 33.7], [6.99, 6.17, 33.68], [9.42, 6.57, 32.64], [10.32, 8.92, 32.69], [7.85, 8.42, 31.77], [1.24, 0.02, 31.79], [5.49, 6.48, 31.44], [10.71, 7.47, 30.57], [8.0, 5.81, 30.39]], "largest_force_eV_per_A": 0.068}, "notes_on_the_results": {"warnings": ["Alone, the slab of FeSi₂ has states deep in its gap, as a face that isn't fully reconstructed does. Its bare levels, the dipole and the work may therefore be far from a real surface's, and so may the line-up where the crystals hardly bond.", "The joined cell has rearranged, moving an atom of Si in FeSi₂ by 2.7 Å, and another search could end elsewhere."]}, "run_times": ["structure search with the learned potential PET-MAD and D3 (196 atoms): 903 s on 16 vCPUs (AMD EPYC).", "r²SCAN+rVV10 potentials and edges of a bulk crystal in our DFT code (24 atoms): 9 s on 16 vCPUs (AMD EPYC).", "HSE06 band edges of a bulk crystal in our DFT code (24 atoms): 19 s on 16 vCPUs (AMD EPYC).", "r²SCAN+rVV10 relaxation of a slab in our DFT code, 7 runs (64 to 196 atoms): 48 to 762 s each on 16 vCPUs (AMD EPYC, Intel Xeon).", "r²SCAN+rVV10 single point of a slab in our DFT code, 3 runs (196 atoms): 277 to 376 s each on 60 vCPUs (Intel Xeon).", "r²SCAN+rVV10 single point of a slab in our DFT code, 4 runs (64 to 132 atoms): 82 to 280 s each on 16 vCPUs (AMD EPYC)."]}